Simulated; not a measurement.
{"property": "nucleation of a metal on a surface: a small cluster, flat against heaped", "metal": "Zn", "atoms": 5, "substrate": "bare TiC(100)", "series": ["Zn clusters on bare TiC(100), by the number of atoms", "Clusters of 5 atoms on bare TiC(100), by the metal", "Clusters of 5 Zn atoms, by the substrate"], "slab": "The slab was cut from the bulk crystal, with 4 atomic layers. The lowest 2 are held at the bulk's places. Its cell has 104 atoms. ", "method": "Plane-wave PAW DFT, with a dipole correction, a 3×3 k-mesh and 0.15 eV of Gaussian smearing, from which the energies are extrapolated to none. r²SCAN+rVV10 (cutoff 450 eV) chose the structures. RPBE (420 eV) and PBEsol (420 eV) relaxed those again wherever they give a value, with no wider search. All are on r²SCAN+rVV10's lattice. In the DFT code each final energy had a search for lower electronic states with collinear spins, which doesn't try every magnetic order. There is no spin–orbit, zero-point or thermal term, and no vibrations were calculated. The free atom is in each method's lowest state, which needn't be the real atom's.", "search": "The learned potentials PET-MAD-S v1.6.0 and PET-OMat-S v1.0.0 (with D3) and a third one relaxed 470 random, grown and altered starts, and any that split or came within 4.3 Å of its periodic image was dropped. r²SCAN+rVV10 at 450 eV on a 2×2 k-mesh shifted off Γ began to relax 22 of their low structures, and went on with 6, of which 3 had the full settings. A potential also chose some of the relaxations' steps, but every structure here ends on DFT's own forces (at most 0.06 eV/Å, or 0.08 in the other relaxed methods).", "definitions": "A cluster is heaped if an atom sits on top of others, or stands over 1.2 Å above one and clearly further from the slab, so an upright one counts. Any other is called flat, and can be tilted, puckered or even three-dimensional. Either may be a saddle. One under which a bond of the slab has parted counts apart, as reacted. Reactions, alloying and defects weren't searched for. But for their difference, the energies are of the lower of flat and heaped, and a positive binding is a gain.", "known_errors": "This method missed our own marks against measurements. In r²SCAN+rVV10, dimers' binding on metals had a median error of 47% (0.09 eV; always guessing the measured median gives 34%), too strong in 6 of 14, with the right sign in 10 of 11 changes over 0.1 eV. Lone atoms' binding, nearly all on metals, had a median error of 26% (0.53 eV; always guessing the measured median gives 15%), too strong in 21 of 26, with the right sign in 48 of 62 changes over 0.1 eV. Whether the flat cluster of six is the lower gave the observed wetting in 50 of 59 pairs, and wrongly said 'wets' in 9 and 'does not wet' in 0, while guessing that metals alone are wetted gets 50. No nitride, silica or passivated face was among these. A search of twice the effort from another seed, on 25 random pairs of this sort, ended over 0.1 eV lower for 8 of 129 structures and as much higher for 1 (by at most 1.2 eV, or 11% of that one's binding against free atoms). It found 6 forms that the first hadn't, and missed 3. With a denser mesh (and a metal one layer thicker) or a wider sheet, the binding per atom of 12 clusters of four against free atoms moved by at most 0.09 eV (2%). Heaped less flat moved by at most 0.11 eV (10% of its mean size), but for one case whose new search missed the lowest heap, by 2.0 eV.", "energies_eV": {"heaped less flat, for the whole cluster (positive if flat is lower)": {"r²SCAN+rVV10": -0.2, "RPBE": -0.2, "PBEsol": -0.09}, "binding per atom, against lone adatoms": {"r²SCAN+rVV10": 0.89, "RPBE": 0.37, "PBEsol": 0.85}, "binding of the last atom, against a lone adatom": {"r²SCAN+rVV10": 1.09, "RPBE": 0.35, "PBEsol": 0.95}, "energy per atom over the bulk metal": {"r²SCAN+rVV10": 0.38, "RPBE": 0.33, "PBEsol": 0.35}, "binding per atom, against free atoms": {"r²SCAN+rVV10": 1.31, "RPBE": 0.41, "PBEsol": 1.24}, "binding against two clusters, of 3 and 2 atoms": {"r²SCAN+rVV10": 1.14, "RPBE": 0.85, "PBEsol": 1.21}}, "agreement_on_the_sign": {"heaped less flat, for the whole cluster (positive if flat is lower)": "all 3 methods agree", "binding per atom, against lone adatoms": "all 3 methods agree"}, "structures_in_r²SCAN+rVV10": {"surface_cell_ang": [[11.02, 0.0], [0.0, 11.02]], "flat": {"shape": "planar", "raised_atoms": 0, "distances_between_neighbours_ang": [2.38, 2.38, 2.38, 2.38, 3.32, 3.33, 3.33, 3.33], "each_atom's_nearest_in_the_slab_ang": ["C 2.00", "C 2.28", "C 2.00", "C 2.00", "C 2.00"], "heights_over_the_clean_slab's_highest_atom_but_H_ang": [1.95, 2.29, 1.95, 1.95, 1.95], "largest_move_of_a_slab_atom_but_H_ang": 0.1, "bader_charge_e": 1.11, "atoms'_Hirshfeld_moments_muB": [0.0, 0.0, 0.0, 0.0, 0.0], "moment_of_the_cell_muB": 0.0, "work_function_eV": 3.69, "binding_within_the_cluster_lifted_off_and_frozen_eV": 0.46, "binding_of_that_frozen_cluster_to_the_slab_eV": 5.89, "distance_to_its_periodic_image_ang": 7.6, "atoms_from_its_middle_ang": ["Zn 1.31 1.95 -0.07", "Zn 0.00 0.00 0.27", "Zn -1.95 1.31 -0.07", "Zn -1.31 -1.95 -0.07", "Zn 1.95 -1.31 -0.07"], "nearest_slab_atoms_ang": ["C -1.72 -2.57 -1.92", "C -2.57 1.72 -1.92", "C 1.72 2.57 -1.92", "C 2.57 -1.72 -1.92", "C 0.00 0.00 -2.01", "Ti 2.16 0.43 -2.16", "Ti -0.43 2.16 -2.16", "Ti -2.16 -0.43 -2.16", "Ti 0.43 -2.16 -2.16"]}, "heaped": {"shape": "three-dimensional", "raised_atoms": 1, "distances_between_neighbours_ang": [2.41, 2.41, 2.41, 2.41, 2.64, 2.64, 2.64, 2.64], "each_atom's_nearest_in_the_slab_ang": ["C 1.99", "C 1.99", "Ti 3.70", "C 1.99", "C 2.00"], "heights_over_the_clean_slab's_highest_atom_but_H_ang": [2.0, 2.0, 3.52, 2.0, 2.0], "largest_move_of_a_slab_atom_but_H_ang": 0.08, "bader_charge_e": 0.73, "atoms'_Hirshfeld_moments_muB": [0.1, 0.1, 0.2, 0.1, 0.1], "moment_of_the_cell_muB": 0.9, "work_function_eV": 4.35, "binding_within_the_cluster_lifted_off_and_frozen_eV": 0.85, "binding_of_that_frozen_cluster_to_the_slab_eV": 5.7, "distance_to_its_periodic_image_ang": 7.4, "atoms_from_its_middle_ang": ["Zn -0.37 1.83 -0.30", "Zn -1.83 -0.37 -0.30", "Zn 0.00 0.00 1.21", "Zn 1.83 0.37 -0.30", "Zn 0.37 -1.83 -0.30"], "nearest_slab_atoms_ang": ["C -2.15 -0.43 -2.27", "C -0.43 2.15 -2.27", "C 2.15 0.43 -2.27", "C 0.43 -2.15 -2.27", "Ti 0.00 0.00 -2.48", "Ti -2.58 1.73 -2.40", "Ti 1.73 2.58 -2.40", "Ti -1.73 -2.58 -2.40", "Ti 2.58 -1.73 -2.40", "Ti -0.86 4.26 -2.40", "Ti 4.26 0.86 -2.40", "Ti -4.26 -0.86 -2.40", "Ti 0.86 -4.26 -2.40"]}}, "lone_adatom": {"binding_against_the_free_atom_eV": {"r²SCAN+rVV10": 0.42, "RPBE": 0.04, "PBEsol": 0.38}, "in_r²SCAN+rVV10": {"each_atom's_nearest_in_the_slab_ang": ["Ti 2.81"], "heights_over_the_clean_slab's_highest_atom_but_H_ang": [2.73], "largest_move_of_a_slab_atom_but_H_ang": 0.02, "bader_charge_e": 0.02, "atoms'_Hirshfeld_moments_muB": [0.0], "moment_of_the_cell_muB": 0.0, "work_function_eV": 4.38}}, "free_atom's_unpaired_electrons": {"r²SCAN+rVV10": 0.0, "RPBE": 0.0, "PBEsol": 0.0}, "bulk_metal_cohesive_energy_eV": {"r²SCAN+rVV10": 1.69, "RPBE": 0.74, "PBEsol": 1.58}, "clean_slab_in_r²SCAN+rVV10": {"work_function_eV": 4.5}, "other_runs": "Those of the lone adatom, the clean slab and the other references are in this pair's record of two atoms, and each smaller cluster's in its own.", "run_times": ["relaxations with a learned potential, and not DFT, 5 runs (109 atoms): 1 to 21 s each on one shared H100.", "search for a cluster's structures on the learned potential PET-MAD-S v1.6.0 (109 atoms): 902 s on 8 vCPUs (AMD EPYC).", "search for a cluster's structures on the learned potential PET-OMat-S v1.0.0 (109 atoms): 234 s on 8 vCPUs (Intel Xeon).", "r²SCAN+rVV10 points of a first look at a cluster, in the DFT code, 10 runs (109 atoms): 10 to 16 s each on one H100.", "r²SCAN+rVV10 points of a first look at a cluster (first steps chosen on PET-MAD-S v1.6.0, corrected to them), in the DFT code, 5 runs (109 atoms): 18 to 20 s each on one H100.", "r²SCAN+rVV10 points of a first look at a cluster (first steps chosen on PET-OMat-S v1.0.0, corrected to them), in the DFT code, 7 runs (109 atoms): 16 to 28 s each on one H100.", "r²SCAN+rVV10 points that relax a cluster, in the DFT code, 2 runs (109 atoms): 9 to 16 s each on one H100.", "r²SCAN+rVV10 points that relax a cluster, with the search for lower states (first steps chosen on PET-MAD-S v1.6.0, corrected to them), in the DFT code, 2 runs (109 atoms): 42 to 96 s each on one H100.", "r²SCAN+rVV10 points that relax a cluster, with the search for lower states, in the DFT code (109 atoms): 44 s on one H100.", "RPBE points that relax a cluster, with the search for lower states, in the DFT code (109 atoms): 27 s on one H100.", "PBEsol points that relax a cluster, with the search for lower states, in the DFT code (109 atoms): 26 s on one H100.", "r²SCAN+rVV10 single points of a cluster lifted off its slab, with the search for lower states, in the DFT code, 2 runs (5 atoms): 9 to 13 s each on one H100.", "RPBE points that relax a cluster, with the search for lower states (first steps chosen on PET-MAD-S v1.6.0, corrected to them), in the DFT code (109 atoms): 63 s on one H100.", "PBEsol points that relax a cluster, with the search for lower states (first steps chosen on PET-MAD-S v1.6.0, corrected to them), in the DFT code (109 atoms): 34 s on one H100."]}